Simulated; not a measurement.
{"property": "nucleation of a metal on a surface: a small cluster, flat against heaped", "metal": "Sn", "atoms": 2, "substrate": "Ag(111)", "series": ["Sn clusters on Ag(111), by the number of atoms", "Clusters of 2 atoms on Ag(111), by the metal", "Clusters of 2 Sn atoms, by the substrate"], "slab": "The slab was cut from the bulk crystal, and its lowest 32 atoms are held. Its cell has 64 atoms.", "method": "Plane-wave PAW DFT, with a dipole correction, a 3×3 k-mesh and 0.15 eV of Gaussian smearing, from which the energies are extrapolated to none. r²SCAN+rVV10 (cutoff 450 eV) chose the structures. RPBE (420 eV) and PBEsol (420 eV) relaxed those again wherever they give a value, with no wider search. Each of these has its own lattice constant. In the DFT code each final energy had a search for lower electronic states with collinear spins, which doesn't try every magnetic order. There is no spin–orbit, zero-point or thermal term, and no vibrations were calculated. The free atom is in each method's lowest state, which needn't be the real atom's.", "search": "The learned potentials PET-MAD-S v1.6.0 and PET-OMat-S v1.0.0 (with D3) relaxed 200 random, grown and altered starts, and any that split or came within 4.3 Å of its periodic image was dropped. r²SCAN+rVV10 at 450 eV on a 2×2 k-mesh shifted off Γ began to relax 7 of their low structures, and went on with 4, of which 2 had the full settings. A potential also chose some of the relaxations' steps, but every structure here ends on DFT's own forces (at most 0.06 eV/Å, or 0.08 in the other relaxed methods).", "definitions": "A cluster is heaped if an atom sits on top of others, or stands over 1.2 Å above one and clearly further from the slab, so an upright one counts. Any other is called flat, and can be tilted, puckered or even three-dimensional. Either may be a saddle. One under which a bond of the slab has parted counts apart, as reacted. Reactions, alloying and defects weren't searched for. But for their difference, the energies are of the lower of flat and heaped, and a positive binding is a gain.", "known_errors": "This method missed our own marks against measurements. In r²SCAN+rVV10, dimers' binding on metals had a median error of 47% (0.09 eV; always guessing the measured median gives 34%), too strong in 6 of 14, with the right sign in 10 of 11 changes over 0.1 eV. Lone atoms' binding, nearly all on metals, had a median error of 26% (0.53 eV; always guessing the measured median gives 15%), too strong in 21 of 26, with the right sign in 48 of 62 changes over 0.1 eV. Whether the flat cluster of six is the lower gave the observed wetting in 50 of 59 pairs, and wrongly said 'wets' in 9 and 'does not wet' in 0, while guessing that metals alone are wetted gets 50. No nitride, silica or passivated face was among these. A search of twice the effort from another seed, on 25 random pairs of this sort, ended over 0.1 eV lower for 8 of 129 structures and as much higher for 1 (by at most 1.2 eV, or 11% of that one's binding against free atoms). It found 6 forms that the first hadn't, and missed 3. With a denser mesh (and a metal one layer thicker) or a wider sheet, the binding per atom of 12 clusters of four against free atoms moved by at most 0.09 eV (2%). Heaped less flat moved by at most 0.11 eV (10% of its mean size), but for one case whose new search missed the lowest heap, by 2.0 eV.", "doubts": ["Some of these results are doubtful; see the notes after them."], "energies_eV": {"binding per atom, against lone adatoms": {"r²SCAN+rVV10": 0.38, "RPBE": 0.35, "PBEsol": 0.34}, "binding of the last atom, against a lone adatom": {"r²SCAN+rVV10": 0.75, "RPBE": 0.7, "PBEsol": 0.68}, "binding per atom, against free atoms": {"r²SCAN+rVV10": 3.34, "RPBE": 2.6, "PBEsol": 3.53}}, "agreement_on_the_sign": {"binding per atom, against lone adatoms": "all 3 methods agree"}, "forms_not_found": {"heaped": "The potentials' search gave no heaped structure, so DFT tried none."}, "structures_in_r²SCAN+rVV10": {"surface_cell_ang": [[11.53, 0.0], [5.77, 9.99]], "flat": {"shape": "a line", "raised_atoms": 0, "distances_between_neighbours_ang": [2.87], "each_atom's_nearest_in_the_slab_ang": ["Ag 2.80, Ag 2.82, Ag 2.86", "Ag 2.80, Ag 2.82, Ag 2.86"], "heights_over_the_clean_slab's_highest_atom_but_H_ang": [2.24, 2.24], "largest_move_of_a_slab_atom_but_H_ang": 0.11, "bader_charge_e": 0.39, "atoms'_Hirshfeld_moments_muB": [0.0, 0.0], "moment_of_the_cell_muB": 0.0, "work_function_eV": 4.48, "binding_within_the_cluster_lifted_off_and_frozen_eV": 2.51, "binding_of_that_frozen_cluster_to_the_slab_eV": 4.16, "distance_to_its_periodic_image_ang": 8.7, "atoms_from_its_middle_ang": ["Sn -0.71 1.25 0.00", "Sn 0.71 -1.25 0.00"], "nearest_slab_atoms_ang": ["Ag -0.75 2.95 -2.22", "Ag 2.18 -2.12 -2.22", "Ag -0.79 -2.10 -2.23", "Ag -2.21 0.37 -2.22", "Ag 0.78 0.44 -2.31"]}}, "lone_adatom": {"binding_against_the_free_atom_eV": {"r²SCAN+rVV10": 2.96, "RPBE": 2.24, "PBEsol": 3.19}, "in_r²SCAN+rVV10": {"each_atom's_nearest_in_the_slab_ang": ["Ag 2.74, Ag 2.74, Ag 2.74"], "heights_over_the_clean_slab's_highest_atom_but_H_ang": [2.12], "largest_move_of_a_slab_atom_but_H_ang": 0.07, "bader_charge_e": 0.33, "atoms'_Hirshfeld_moments_muB": [0.0], "moment_of_the_cell_muB": 0.0, "work_function_eV": 4.49}}, "free_atom's_unpaired_electrons": {"r²SCAN+rVV10": 2.0, "RPBE": 2.0, "PBEsol": 2.0}, "clean_slab_in_r²SCAN+rVV10": {"work_function_eV": 4.53}, "notes_on_the_results": {"doubts": ["The program questioned the state or energy of the free atom in PBEsol (fractionally_occupied_shell)."]}, "run_times": ["search for a cluster's structures on the learned potential PET-MAD-S v1.6.0, 2 runs (65 to 66 atoms): 110 to 351 s each on 8 vCPUs (AMD EPYC).", "search for a cluster's structures on the learned potential PET-OMat-S v1.0.0, 2 runs (65 to 66 atoms): 62 to 124 s each on 8 vCPUs (AMD EPYC).", "r²SCAN+rVV10 points of a first look at a cluster (first steps chosen on PET-MAD-S v1.6.0, corrected to them), in the DFT code, 7 runs (65 to 66 atoms): 17 to 20 s each on one H100.", "r²SCAN+rVV10 points of a first look at a cluster (first steps chosen on PET-OMat-S v1.0.0, corrected to them), in the DFT code, 5 runs (65 to 66 atoms): 15 to 23 s each on one H100.", "r²SCAN+rVV10 points that relax a cluster, with the search for lower states (first steps chosen on PET-MAD-S v1.6.0, corrected to them), in the DFT code, 4 runs (65 to 66 atoms): 36 to 80 s each on one H100.", "RPBE points that relax a cluster, with the search for lower states (first steps chosen on PET-MAD-S v1.6.0, corrected to them), in the DFT code, 2 runs (65 to 66 atoms): 29 to 31 s each on one H100.", "PBEsol points that relax a cluster, with the search for lower states (first steps chosen on PET-MAD-S v1.6.0, corrected to them), in the DFT code, 2 runs (65 to 66 atoms): 23 to 26 s each on one H100.", "r²SCAN+rVV10 single points of a cluster lifted off its slab, with the search for lower states, in the DFT code (2 atoms): 9 s on one H100.", "r²SCAN+rVV10 relaxation of a bulk metal in the DFT code (1 atoms): 8 s on 8 vCPUs (AMD EPYC).", "r²SCAN+rVV10 relaxation of a clean slab (64 atoms): 332 s on 16 vCPUs (AMD EPYC).", "test of whether clusters break a slab's bonds, on the learned potential PET-MAD-S v1.6.0 (68 atoms): 96 s on 4 vCPUs (AMD EPYC).", "test of whether clusters break a slab's bonds, on the learned potential PET-OMat-S v1.0.0 (68 atoms): 32 s on 4 vCPUs (Intel Xeon).", "r²SCAN+rVV10 points that relax a cluster (first steps chosen on PET-MAD-S v1.6.0, corrected to them), in the DFT code (65 atoms): 18 s on one H100.", "RPBE relaxation of a bulk metal in the DFT code (1 atoms): 8 s on 8 vCPUs (AMD EPYC).", "RPBE relaxation of a clean slab, 2 runs (64 atoms): 20 to 197 s each on 16 vCPUs (AMD EPYC).", "PBEsol relaxation of a bulk metal in the DFT code (1 atoms): 8 s on 8 vCPUs (AMD EPYC).", "PBEsol relaxation of a clean slab, 2 runs (64 atoms): 19 to 202 s each on 16 vCPUs (AMD EPYC).", "r²SCAN+rVV10 single point of a clean slab, with the search for lower states, in the DFT code (64 atoms): 331 s on 16 vCPUs (AMD EPYC).", "r²SCAN+rVV10 states of a free atom in the DFT code (1 atoms): 148 s on 8 vCPUs (AMD EPYC).", "RPBE single point of a clean slab, with the search for lower states, in the DFT code (64 atoms): 211 s on 16 vCPUs (AMD EPYC).", "RPBE states of a free atom in the DFT code (1 atoms): 39 s on 8 vCPUs (AMD EPYC).", "PBEsol single point of a clean slab, with the search for lower states, in the DFT code (64 atoms): 175 s on 16 vCPUs (AMD EPYC).", "PBEsol states of a free atom in the DFT code (1 atoms): 70 s on 8 vCPUs (AMD EPYC)."]}